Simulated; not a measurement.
{"series": "Adsorption of compounds of Ti on TiN(111), with a full layer of NH in the places of the next N", "what_changes": "the ligands", "about": "These values are gathered from the members' own records, and the series may have further members that aren't given here. A pair of members is compared in the methods that have both. The methods disagree on it if two put it in opposite orders, each by more than any stated margin, and it's otherwise too close to tell if one is within that margin. Signs are counted likewise. A percentage is null where the mean size is within the margin. Agreement between methods doesn't show that they're right.", "quantities": [{"quantity": "adsorption energy, in eV", "methods_and_checks": ["Plane-wave PAW DFT, with one adsorbate in a periodic slab's cell. A learned potential proposed the poses, r²SCAN+rVV10 relaxed the best, and the other functionals took its lowest structure, which they relaxed again on metals and left as it was elsewhere, so another form may be lower in them. Each value is for the lowest structure found in which the adsorbate stays whole, counted from the clean slab and the free adsorbate, and is negative for binding. A member that reacted in every start, or in effect in its lowest structure, is missing. Reactions weren't searched for and no barrier was calculated, so a member with no remark on a lower product may be only metastable too. Members can also differ in their cell, as each one's coverage shows, and unlike surfaces in their slab's thickness and in how fully they're ended."], "members": [{"member": "TiF4", "note": "1.1 per nm²; Ti bonded to the surface's N at 1.91 Å, hydrogen-bonded, with 1 N–H bond of the slab opened; its class is unchecked against measurements", "r²SCAN+rVV10": -1.31, "rev-vdW-DF2": -1.0, "vdW-DF2": -0.83}, {"member": "TiCl4", "note": "1.1 per nm²; hydrogen-bonded; its class is unchecked against measurements", "r²SCAN+rVV10": -1.14, "rev-vdW-DF2": -0.91, "vdW-DF2": -1.0}, {"member": "TiBr4", "note": "1.1 per nm²; hydrogen-bonded; its class is unchecked against measurements", "r²SCAN+rVV10": -1.24, "rev-vdW-DF2": -0.96, "vdW-DF2": -1.03}, {"member": "TiI4", "note": "1.1 per nm²; hydrogen-bonded; its class is unchecked against measurements", "r²SCAN+rVV10": -1.42, "rev-vdW-DF2": -1.1, "vdW-DF2": -1.12}, {"member": "Ti(OMe)4", "note": "1.1 per nm²; hydrogen-bonded; counted from the monomer, though its vapour can be largely dimers; its class is unchecked against measurements", "r²SCAN+rVV10": -0.7, "rev-vdW-DF2": -0.6, "vdW-DF2": -0.65}, {"member": "Ti(OiPr)4", "note": "0.7 per nm²; hydrogen-bonded; its class is unchecked against measurements", "r²SCAN+rVV10": -1.11, "rev-vdW-DF2": -0.97, "vdW-DF2": -0.98}], "agreement": {"margin": 0.05, "all methods": {"on_each_member's_sign": {"agree": 6, "disagree": 0}, "on_each_pair's_order": {"agree": 9, "disagree": 3, "too_close_to_tell": 3}}, "rev-vdW-DF2 against r²SCAN+rVV10": {"on_each_member's_sign": {"agree": 6, "disagree": 0}, "on_each_pair's_order": {"agree": 10, "disagree": 0, "too_close_to_tell": 5}, "mean_difference": 0.23, "mean_absolute_difference_as_percent_of_the_mean_size": 19.9, "mean_absolute_difference_in_changes_between_members_as_percent_of_their_mean_size": 38.6}, "vdW-DF2 against r²SCAN+rVV10": {"on_each_member's_sign": {"agree": 6, "disagree": 0}, "on_each_pair's_order": {"agree": 9, "disagree": 3, "too_close_to_tell": 3}, "mean_difference": 0.218, "mean_absolute_difference_as_percent_of_the_mean_size": 18.9, "mean_absolute_difference_in_changes_between_members_as_percent_of_their_mean_size": 63.5}}}]}